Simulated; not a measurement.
{"formula": "Ti2S3", "space_group": "Cc", "property": "plasma frequency and Fermi velocity", "method": {"name": "r²SCAN", "program": "The DFT code and BoltzTraP2 26.3.1", "known_error": "In our tests on 28 metals, its plasma frequencies missed the measured ones by 13% in the median and were mostly too high, most of all in the magnets Fe and FeSn, at 1.7 and 2.6 times the measured."}, "notes": ["BoltzTraP2 interpolated the bands from 898 irreducible k-points. The sums over the Fermi surface are at 300 K, without spin–orbit coupling. The plasma frequency is Drude's, unscreened. All electrons are taken to have one mean free path λ, which isn't calculated. Correlations that make electrons heavier are left out.", "These are the figures of the magnetic order that is given, and can change much with that order."], "caution": "The crystal's structure or ground state is in some doubt; see the notes after the results.", "values": {"plasma_frequency_eV": 2.24, "rms_fermi_velocity_1e5_m_per_s": 2.65, "resistivity_times_mean_free_path_1e-16_ohm_m2": 28.0, "lowest_plasma_frequency_eV": 0.79, "highest_plasma_frequency_eV": 2.74, "resistivity_times_mean_free_path_along_best_axis_1e-16_ohm_m2": 19.3, "resistivity_times_mean_free_path_along_worst_axis_1e-16_ohm_m2": 162}, "structure": {"cell": {"a": 10.3, "b": 5.943, "c": 11.954, "beta": 106.57}, "sites": [["Ti", "4a", 0, 0.0774, 0], ["Ti", "4a", 0.078, 0.4162, 0.2339], ["Ti", "4a", 0.1705, 0.4135, 0.5032], ["Ti", "4a", 0.3281, 0.0878, 0.9998], ["S", "4a", 0.0397, 0.2444, 0.6262], ["S", "4a", 0.1233, 0.0873, 0.373], ["S", "4a", 0.2108, 0.2455, 0.1268], ["S", "4a", 0.2883, 0.4178, 0.873], ["S", "4a", 0.3728, 0.251, 0.6262], ["S", "4a", 0.4608, 0.081, 0.3779]], "relaxed_in": "r²SCAN", "starting_structure": "a guess, made by putting other elements into another crystal's structure, and relaxing or resizing it with learned potentials"}, "ground_state": {"method": "r²SCAN", "program": "dft", "energy_above_hull_meV_per_atom": 0, "magnetic_order": "antiferromagnetic", "kind_of_order_is_decided_in_this_method": false}, "notes_on_the_results": {"notes": ["The plasma frequency is 2.74 eV along b, 2.63 along a and 0.79 normal to the ab plane, with a root mean square of 2.24. On their own k-mesh, these sums have 0.48 states per eV and atom at the Fermi level.", "The resistivity times λ is 19.3 × 10⁻¹⁶ Ω m² along b, 20.4 along a and 162 normal to the ab plane, with a harmonic mean of 28.0.", "The remaining notes are on the crystal's structure and ground state.", "The magnetic order is undecided, since the lowest states are too close to rank with confidence. DFT often gives a metal weak moments that the real one lacks, so this one's may not be real."]}, "run_times": {"this_property": ["r²SCAN single point with band energies, 6 runs (20 atoms, 288 k-points, spin-polarised): from 2.4 min (bands at 121 k-points) to 3.9 min (bands at 290 k-points) on 16 vCPUs (AMD EPYC), summing to 21 min.", "BoltzTraP2, band interpolation and Boltzmann transport, 3 runs (20 atoms, 14 bands): from 5 s (121 irreducible k-points) to 9 s (898 irreducible k-points) on 4 vCPUs (AMD EPYC), summing to 19 s.", "Together these used 5.5 vCPU-hours."]}}